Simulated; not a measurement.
{"material": "amorphous Si₆₃Ta₃₇ oxynitride with 12% N", "family": "silicate, aluminate and oxynitride glasses", "design": {"Al": 0, "Mg": 0, "Sr": 0, "La": 0, "Y": 0, "Sc": 0, "Ta": 37, "Ti": 0, "nitrogen": 12}, "nominal_atomic_percent": {"Si": 20.58, "Ta": 12.09, "O": 59.25, "N": 8.08}, "method": "One small cell of this glass, which a learned potential quenched from the melt. r²SCAN in the DFT code relaxed the atoms without spin, in a cell whose volume the potential had set, and HSE06 was run on the result. A gap lies between a cell's highest filled and lowest empty levels at Γ, so tail and defect states count. The formation energy is from the elements' crystals and O₂ and N₂ molecules, with no correction. The quench is many orders of magnitude faster than any real melt's, and the glass has no hydrogen or pores, so a deposited film may be denser or lighter. This composition may crystallise, unmix or lose nitrogen when it is really melted.", "check_against_measurements": "None of these values has been checked against measurements.", "atoms_in_the_cell": {"N": 6, "O": 48, "Si": 16, "Ta": 10}, "shows_crystalline_order": false, "formation_energy_ev_per_atom": -2.645, "r2scan_gap_ev": 3.487, "hse06_gap_ev": 4.453, "relaxation": {"converged": true, "steps": 11, "energy_change_ev": -0.353, "largest_force_left_ev_per_angstrom": 0.057}, "structure_from_the_learned_potential": {"cubic_cell_side_angstrom": 10.698, "positions_angstrom": {"N": [[8.51, 6.374, 1.318], [9.836, 1.681, 2.476], [10.651, 9.415, 3.726], [2.99, 6.224, 9.43], [3.058, 9.204, 3.709], [8.028, 9.359, 5.795]], "O": [[1.396, 2.088, 1.069], [6.324, 4.868, 0.925], [4.783, 7.719, 5.258], [3.928, 2.977, 5.203], [5.865, 7.649, 10.534], [9.124, 2.959, 7.848], [7.611, 1.58, 9.571], [6.404, 9.096, 8.193], [7.36, 7.076, 6.866], [4.151, 10.221, 5.975], [3.583, 3.88, 8.298], [4.607, 3.189, 10.604], [0.44, 3.505, 6.066], [9.435, 6.167, 3.617], [5.801, 9.669, 3.995], [0.207, 9.411, 6.785], [2.816, 1.574, 9.621], [6.122, 4.502, 5.459], [3.97, 5.604, 1.146], [10.352, 5.239, 8.059], [4.877, 3.484, 2.583], [4.06, 8.887, 9.512], [7.246, 1.593, 1.444], [8.116, 4.31, 9.866], [7.971, 8.445, 3.061], [8.632, 10.311, 0.636], [0.606, 8.071, 9.0], [0.399, 5.796, 0.059], [5.818, 1.451, 5.25], [8.34, 0.051, 3.745], [6.136, 10.353, 10.511], [1.994, 5.782, 7.274], [0.727, 10.144, 1.421], [4.795, 1.734, 8.062], [7.497, 2.849, 3.688], [0.933, 2.992, 8.589], [8.939, 8.938, 8.327], [10.38, 1.155, 5.519], [6.79, 6.399, 3.914], [2.741, 8.236, 1.051], [0.268, 0.009, 9.153], [9.882, 2.382, 10.356], [1.402, 2.2, 3.842], [4.755, 5.953, 7.208], [8.666, 3.851, 1.619], [2.195, 1.431, 6.284], [1.007, 7.03, 2.558], [0.498, 4.147, 2.428]], "Si": [[7.39, 0.595, 0.159], [4.38, 9.215, 4.705], [7.686, 8.636, 7.321], [7.372, 9.501, 4.193], [8.303, 2.458, 2.363], [0.639, 2.527, 2.439], [10.52, 9.34, 8.37], [3.425, 5.45, 7.95], [7.879, 4.928, 0.664], [8.642, 2.828, 9.4], [5.661, 9.05, 9.644], [8.07, 6.798, 2.975], [3.986, 2.615, 9.207], [10.562, 3.702, 7.572], [4.869, 4.25, 1.133], [1.009, 2.119, 5.418]], "Ta": [[1.682, 8.836, 2.585], [5.669, 3.09, 4.31], [9.897, 10.07, 5.335], [10.467, 5.789, 1.945], [1.006, 6.259, 8.99], [0.936, 1.645, 9.937], [4.152, 1.394, 6.303], [3.938, 7.254, 0.037], [9.715, 10.442, 2.225], [5.995, 6.379, 5.766]]}}, "structure_relaxed_by_dft": {"cubic_cell_side_angstrom": 10.698, "positions_angstrom": {"N": [[8.537, 6.372, 1.343], [9.831, 1.64, 2.466], [10.666, 9.395, 3.733], [2.948, 6.319, 9.373], [3.045, 9.207, 3.672], [8.01, 9.301, 5.76]], "O": [[1.39, 2.076, 1.077], [6.423, 4.705, 1.12], [4.763, 7.755, 5.279], [3.949, 3.022, 5.285], [5.845, 7.697, 10.501], [9.136, 2.973, 7.836], [7.586, 1.594, 9.499], [6.372, 9.165, 8.168], [7.292, 7.073, 6.936], [4.179, 10.247, 5.912], [3.605, 3.893, 8.382], [4.693, 3.141, 10.62], [0.452, 3.466, 6.071], [9.468, 6.285, 3.62], [5.804, 9.641, 3.906], [0.171, 9.361, 6.761], [2.812, 1.597, 9.636], [6.142, 4.563, 5.35], [4.099, 5.618, 1.02], [10.333, 5.213, 8.118], [4.748, 3.473, 2.602], [4.046, 8.956, 9.515], [7.283, 1.663, 1.374], [8.126, 4.289, 9.91], [8.069, 8.58, 2.931], [8.612, 10.338, 0.583], [0.52, 8.028, 9.004], [0.375, 5.737, 0.133], [5.81, 1.472, 5.222], [8.364, 0.085, 3.821], [6.111, 10.404, 10.503], [1.905, 5.61, 7.337], [0.637, 10.115, 1.418], [4.813, 1.724, 8.083], [7.443, 2.893, 3.61], [0.931, 2.953, 8.602], [8.898, 8.968, 8.318], [10.391, 1.122, 5.57], [6.873, 6.653, 3.991], [2.702, 8.248, 1.029], [0.27, 10.666, 9.115], [9.872, 2.303, 10.303], [1.421, 2.087, 3.859], [4.691, 5.919, 7.142], [8.833, 3.891, 1.648], [2.228, 1.427, 6.3], [1.05, 6.968, 2.582], [0.567, 4.089, 2.564]], "Si": [[7.39, 0.633, 0.106], [4.387, 9.224, 4.66], [7.646, 8.652, 7.312], [7.374, 9.514, 4.163], [8.324, 2.487, 2.339], [0.66, 2.469, 2.468], [10.492, 9.313, 8.345], [3.383, 5.433, 7.95], [7.931, 4.922, 0.708], [8.64, 2.829, 9.376], [5.644, 9.101, 9.631], [8.111, 6.905, 2.953], [4.018, 2.603, 9.24], [10.584, 3.701, 7.572], [4.901, 4.216, 1.148], [1.02, 2.073, 5.438]], "Ta": [[1.651, 8.796, 2.588], [5.625, 3.123, 4.288], [9.886, 10.053, 5.306], [10.48, 5.709, 2.043], [0.959, 6.225, 9.068], [0.932, 1.594, 9.943], [4.176, 1.406, 6.313], [3.912, 7.315, 0.001], [9.641, 10.395, 2.208], [5.971, 6.411, 5.774]]}}, "run_times": ["a learned potential's quench at 7 K/ps in LAMMPS, 4 melts to a run, 4 runs (398 to 401 atoms): 3,305 to 4,021 s each on 4 vCPUs (AMD EPYC).", "a learned potential's quench of 6 small cells in LAMMPS (80 atoms): 174 s on 4 vCPUs (AMD EPYC).", "r²SCAN relaxation, 6 runs (79 to 80 atoms): 81 to 176 s each on 16 vCPUs (Intel Xeon).", "r²SCAN single point, 6 runs (79 to 80 atoms): 7 to 25 s each on 16 vCPUs (Intel Xeon).", "HSE06 single point, 6 runs (79 to 80 atoms): 20 to 44 s each on 16 vCPUs (Intel Xeon)."]}